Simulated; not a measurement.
{"property": "how strain changes a point defect's energies", "host": "hexagonal La2O3", "formula": "La2O3", "defect": "Al on a site of La", "symbol": "Al_La", "method": "Plane-wave PAW DFT, in a supercell of 120 sites with one k-point away from Γ, Gaussian smearing of 0.01 eV and no symmetry, at 0 K and without vibrations, dispersion or spin–orbit coupling. Each charge starts from its own lowest site, structure and spin, which a search of many sites, rebonded shapes and random moves had found in r²SCAN and HSE06, without strain and with an older build. HSE06 relaxed the atoms to 0.005 eV/Å without strain, and to 0.01 at each strain of the series. DD-r²SCAN and r²SCAN each moved the atoms again, without strain. Each method has its own lattice and elastic constants, and its cutoff's middle is 510 eV in HSE06, 570 eV in DD-r²SCAN and 570 eV in r²SCAN. DD-r²SCAN is a dielectric-dependent global hybrid on r²SCAN, whose 22.5% of exact exchange is the inverse of r²SCAN's optical permittivity. Each relaxed cell was searched for lower electronic states, with an open shell's net spin held. A strained one starts from the unstrained structure and magnetic order, so another form may come lower under strain. Dipoles come from the stress less the perfect supercell's, averaged over the defect's own symmetry. Charged formation energies have Kumagai and Oba's correction, with r²SCAN's static permittivity and its slope in the strain. Their dipoles take the band edge's own slope, in place of the program's estimated offset.", "known_error": "Against measurements, and as a share of their mean size, HSE06 missed the volumes of 12 dopants in Si, Ge, GaAs and diamond by 20% on average, the pressure shifts of 16 levels in Si, Ge, GaAs and InP by 19%, and the traceless dipoles of 6 defects in Si and diamond by 26%, with every clear sign right. Most of those levels' shifts are largely the band's own. No other host was checked, and so no oxide or nitride.", "definitions": "Strain and stress are positive in tension. The conventional cell's a lies along x and its b in the plane of x and y, and tensors are listed as xx, yy, zz, yz, xz and xy. The elastic dipole is minus the formation energy's slope in the strain, with the atoms' chemical potentials fixed. The relaxation volume is that energy's slope in the pressure, where 1 Å³ is 6.24 meV/GPa. It's the crystal's change of volume at a fixed number of sites. An atom's listed neighbours are only its nearest, and may leave out bonds that are over about a tenth longer. A charged defect's values depend on where its electrons go, and have the Fermi level tied to the valence band's top unless they name the conduction band. Where a strain splits either edge, dipoles and slopes take its mean, while the series takes the highest valence state and the lowest conduction one. In this host two valleys of the valence band's top are nearly level, so its slope is a blend of theirs. Under biaxial strain the crystal is a film on the named plane with a free face, and under uniaxial stress a bar along the named direction with free sides, both by linear elasticity. Slopes are for the printed orientation under each equivalent plane or direction. The series takes at each sign the one that lowers the energy most, as if the defect could turn. Each charge is oriented and turned by itself, so the difference of two charges' printed slopes needn't be a level's. The values hold only for the printed form and its copies under the host's symmetry. Any form on an unlike site or along an unlike bond wasn't strained, though it can lie close in energy and have slopes of the other sign.", "notes": ["All the methods share a supercell and k-point that needn't have the host's symmetry. Where an unpaired electron has nearly equal orbitals to choose from, that can pick one or turn the dipole.", "In HSE06 the charge -1 has a carrier that is only weakly bound, and spreads over many atoms. Its dipole's shape and axis may follow the supercell and its k-point, so those, its slopes and its series away from pure pressure are unreliable in every method."], "host_crystal": {"space_group": "P-3m1", "a_b_c_Å": {"HSE06": [3.919, 3.919, 6.139], "DD-r²SCAN": [3.923, 3.923, 6.111], "r²SCAN": [3.935, 3.935, 6.127]}, "volume_per_atom_Å3": {"HSE06": 16.33, "DD-r²SCAN": 16.29, "r²SCAN": 16.43}, "bulk_modulus_GPa": {"HSE06": 117, "DD-r²SCAN": 121, "r²SCAN": 116}, "elastic_constants_in_HSE06_GPa": {"C11": 215, "C12": 127, "C13": 83, "C14": 35, "C24": -35, "C33": 138, "C44": 63, "C56": 35, "C66": 44}, "band_gap_eV": {"HSE06": 5.28, "DD-r²SCAN": 6.05, "r²SCAN": 4.23}, "gap_under_pressure_meV_per_GPa": {"HSE06": 5.2, "DD-r²SCAN": 3.0, "r²SCAN": 1.8}, "dipole_to_add_per_unit_charge_for_the_conduction_band_in_HSE06_eV": [3.6, 3.6, -1.3, 0.0, 0.0, 0.0]}, "states": [{"charge": 1, "net_spin_μB": 1, "structure_in_HSE06": {"point_group_within_0.04_Å": "m", "in_words": "One Al has 4 O at 1.79 to 1.81 Å, and lies 0.81 Å from a site of La, which in the perfect crystal has 7 neighbours at a mean 2.53 Å. The host's other largest moves are O by 0.52 Å, O by 0.50 Å, O by 0.50 Å and O by 0.37 Å. The largest moments, in μB, are 0.82 on O.", "nearest_atoms_Å": ["Al 0.00 0.00 0.00", "O -1.52 0.92 0.27", "O 1.52 0.92 0.27", "O 0.00 -1.78 0.23", "O 0.00 0.00 -1.81", "O 0.00 2.37 2.41", "O -2.28 -1.30 2.46"]}, "Bader_charges_and_volumes_in_HSE06": "Al +2.54 e and 3.9 Å³; the perfect host's La +2.13 e and 18.6 Å³; the perfect host's O -1.42 e and 14.8 Å³", "elastic_dipole_eV": {"HSE06": [-8.0, -10.0, 2.2, -2.5, 0.0, 0.0], "DD-r²SCAN": [-9.4, -11.3, 1.4, -2.6, 0.0, 0.0], "r²SCAN": [-10.1, -11.8, 1.5, -2.4, 0.0, 0.0]}, "relaxation_volume_Å3": {"HSE06": -2.9, "DD-r²SCAN": -3.9, "r²SCAN": -4.3}, "relaxation_volume_with_the_Fermi_level_at_the_conduction_band_Å3": {"HSE06": -2.1, "DD-r²SCAN": -3.4, "r²SCAN": -4.0}, "slopes_of_the_formation_energy": {"meV_per_%_of_biaxial_strain": {"(0 0 1)": {"HSE06": 207, "DD-r²SCAN": 224, "r²SCAN": 238}}, "meV_per_%_of_strain_under_uniaxial_stress": {"[1 0 0]": {"HSE06": -4, "DD-r²SCAN": 7, "r²SCAN": 13}, "[1 1 0], [0 1 0]": {"HSE06": 55, "DD-r²SCAN": 61, "r²SCAN": 62}}}}, {"charge": 0, "net_spin_μB": 0, "structure_in_HSE06": {"point_group_within_0.1_Å": "3m", "in_words": "One Al has 4 O at 1.79 to 1.81 Å, and lies 0.87 Å from a site of La, which in the perfect crystal has 7 neighbours at a mean 2.53 Å. The host's other largest moves are O by 0.50 Å, O by 0.48 Å, O by 0.48 Å and O by 0.38 Å.", "nearest_atoms_Å": ["Al 0.00 0.00 0.00", "O 1.54 0.89 0.23", "O 0.00 -1.78 0.23", "O -1.54 0.89 0.23", "O 0.00 0.00 -1.81", "O 0.00 2.63 2.46"]}, "Bader_charges_and_volumes_in_HSE06": "Al +2.54 e and 4.0 Å³", "elastic_dipole_eV": {"HSE06": [-9.4, -9.4, 2.4, 0.0, 0.0, 0.0], "DD-r²SCAN": [-11.1, -11.1, 1.3, 0.0, 0.0, 0.0], "r²SCAN": [-10.6, -10.6, 1.2, 0.0, 0.0, 0.0]}, "relaxation_volume_Å3": {"HSE06": -2.9, "DD-r²SCAN": -4.3, "r²SCAN": -4.3}, "slopes_of_the_formation_energy": {"meV_per_%_of_biaxial_strain": {"(0 0 1)": {"HSE06": 217, "DD-r²SCAN": 239, "r²SCAN": 227}}, "meV_per_%_of_strain_under_uniaxial_stress": {"[1 0 0], [1 1 0], [0 1 0]": {"HSE06": 37, "DD-r²SCAN": 46, "r²SCAN": 43}}}}, {"charge": -1, "net_spin_μB": 1, "structure_in_HSE06": {"point_group_within_0.04_Å": "1", "in_words": "One Al has 4 O at 1.78 to 1.81 Å, and lies 0.88 Å from a site of La, which in the perfect crystal has 7 neighbours at a mean 2.53 Å. The host's other largest moves are O by 0.52 Å, O by 0.49 Å, O by 0.47 Å and O by 0.36 Å.", "nearest_atoms_Å": ["Al 0.00 0.00 0.00", "O 1.53 0.88 0.26", "O 0.01 -1.77 0.23", "O -1.53 0.90 0.23", "O 0.04 0.03 -1.81", "O 0.03 2.62 2.47"]}, "elastic_dipole_eV": {"HSE06": [-6.0, -5.4, 2.8, 0.2, 0.4, -0.4], "DD-r²SCAN": [-7.7, -7.2, 1.4, 0.2, 0.4, -0.5], "r²SCAN": [-6.9, -6.4, 0.8, 0.2, 0.3, -0.4]}, "relaxation_volume_Å3": {"HSE06": -0.6, "DD-r²SCAN": -2.4, "r²SCAN": -2.7}, "relaxation_volume_with_the_Fermi_level_at_the_conduction_band_Å3": {"HSE06": -1.5, "DD-r²SCAN": -2.9, "r²SCAN": -3.0}, "slopes_of_the_formation_energy": {"meV_per_%_of_biaxial_strain": {"(0 0 1)": {"HSE06": 148, "DD-r²SCAN": 167, "r²SCAN": 143}}, "meV_per_%_of_strain_under_uniaxial_stress": {"[1 0 0], [1 1 0]": {"HSE06": 31, "DD-r²SCAN": 38, "r²SCAN": 32}, "[0 1 0]": {"HSE06": 13, "DD-r²SCAN": 20, "r²SCAN": 18}}}}], "levels": [{"transition": "(+1/0)", "above_the_valence_band_eV": {"HSE06": 0.7, "DD-r²SCAN": 1.24, "r²SCAN": 0.08}, "growth_of_its_distance_from_the_valence_band_meV_per_GPa": {"HSE06": 0, "DD-r²SCAN": -3, "r²SCAN": 0}, "growth_of_its_distance_from_the_conduction_band_meV_per_GPa": {"HSE06": 5, "DD-r²SCAN": 6, "r²SCAN": 2}}, {"transition": "(0/-1)", "above_the_valence_band_eV": {"HSE06": 4.84, "DD-r²SCAN": 5.33, "r²SCAN": 4.04}, "growth_of_its_distance_from_the_valence_band_meV_per_GPa": {"HSE06": 14, "DD-r²SCAN": 12, "r²SCAN": 10}, "growth_of_its_distance_from_the_conduction_band_meV_per_GPa": {"HSE06": -9, "DD-r²SCAN": -9, "r²SCAN": -8}}], "agreement_of_the_methods": "Each of the defect's volumes and slopes has 3 methods. Of the 16 that aren't close to zero, they differ on the sign of 1 (the uniaxial slope for the charge +1 on [1 0 0]), and their range is a median 31% of the largest size. They agree on the order of the charges' volumes.", "series_in_HSE06": {"hydrostatic_pressure": {"volume_change_%": [-1.5, 0.0, 1.5], "pressure_GPa": [1.81, 0.0, -1.7], "band_gap_eV": [5.284, 5.28, 5.272], "charge_+1": {"change_in_formation_energy_meV": [-38, 0, 19], "the_same_at_the_conduction_band_meV": [-34, 0, 12], "mean_distance_from_Al_to_its_4_nearest_O_Å": [1.795, 1.798, 1.8]}, "charge_0": {"change_in_formation_energy_meV": [-43, 0, 20], "mean_distance_from_Al_to_its_4_nearest_O_Å": [1.796, 1.798, 1.799]}, "charge_-1": {"change_in_formation_energy_meV": [-24, 0, -4], "mean_distance_from_Al_to_its_4_nearest_O_Å": [1.791, 1.793, 1.794]}, "(+1/0)_above_the_valence_band_eV": [0.692, 0.697, 0.698], "(0/-1)_above_the_valence_band_eV": [4.857, 4.838, 4.815]}, "biaxial_strain_on_(0 0 1)": {"strain_%": [-2.0, -1.0, 0.0, 1.0, 2.0], "stress_GPa": [-5.24, -2.52, 0.0, 2.3, 4.39], "volume_change_per_unit_strain": 0.79, "band_gap_eV": [5.377, 5.353, 5.28, 5.163, 5.05], "rise_of_the_valence_top_beyond_its_mean_slope_meV": [62, 15, 0, 29, 56], "charge_+1": {"change_in_formation_energy_meV": [-432, -212, 0, 212, 373], "the_same_at_the_conduction_band_meV": [-334, -138, 0, 95, 143], "mean_distance_from_Al_to_its_4_nearest_O_Å": [1.784, 1.791, 1.798, 1.803, 1.808]}, "charge_0": {"change_in_formation_energy_meV": [-514, -237, 0, 194, 338], "mean_distance_from_Al_to_its_4_nearest_O_Å": [1.784, 1.791, 1.798, 1.803, 1.807]}, "charge_-1": {"change_in_formation_energy_meV": [-432, -183, 0, 102, 163], "mean_distance_from_Al_to_its_4_nearest_O_Å": [1.779, 1.786, 1.793, 1.798, 1.803]}, "(+1/0)_above_the_valence_band_eV": [0.615, 0.671, 0.697, 0.68, 0.663], "(0/-1)_above_the_valence_band_eV": [4.92, 4.892, 4.838, 4.746, 4.662]}, "uniaxial_stress_along_[1 0 0]_unless_another_is_named": {"strain_%": [-1.0, 0.0, 1.0], "stress_GPa": [-0.83, 0.0, 0.81], "volume_change_per_unit_strain": 0.13, "band_gap_eV": [5.257, 5.28, 5.249], "rise_of_the_valence_top_beyond_its_mean_slope_meV": [35, 0, 14], "charge_+1": {"direction": ["[1 1 0]", null, "[1 0 0]"], "change_in_formation_energy_meV": [-21, 0, 7], "the_same_at_the_conduction_band_meV": [-43, 0, -24], "mean_distance_from_Al_to_its_4_nearest_O_Å": [1.796, 1.798, 1.798]}, "charge_0": {"change_in_formation_energy_meV": [-41, 0, 31], "mean_distance_from_Al_to_its_4_nearest_O_Å": [1.796, 1.798, 1.799]}, "charge_-1": {"direction": ["[1 0 0]", null, "[0 1 0]"], "change_in_formation_energy_meV": [-71, 0, -5], "mean_distance_from_Al_to_its_4_nearest_O_Å": [1.792, 1.793, 1.794]}, "(+1/0)_above_the_valence_band_eV": [0.677, 0.697, 0.721], "(0/-1)_above_the_valence_band_eV": [4.808, 4.838, 4.802]}}, "run_times": ["HSE06 relaxation and search for lower states of the perfect supercell, in the DFT code (120 atoms): 48 s on one H200.", "HSE06 relaxation and search for lower states, in the DFT code, 3 runs (120 atoms): 31 to 49 s each on one H200.", "HSE06 relaxations and searches for lower states under strain of the perfect supercell, in the DFT code, 5 runs (120 atoms): 47 to 87 s each on one H200.", "HSE06 relaxations and searches for lower states under strain, in the DFT code, 3 runs (120 atoms): 182 to 264 s each on one H200.", "DD-r²SCAN relaxation and search for lower states of the perfect supercell, in the DFT code (120 atoms): 39 s on one H200.", "DD-r²SCAN relaxation and search for lower states, in the DFT code, 3 runs (120 atoms): 43 to 58 s each on one H200.", "r²SCAN relaxation and search for lower states of the perfect supercell, in the DFT code (120 atoms): 177 s on 8 vCPUs (AMD EPYC).", "r²SCAN relaxation and search for lower states, in the DFT code, 3 runs (120 atoms): 355 to 1,217 s each on 8 vCPUs (AMD EPYC)."]}